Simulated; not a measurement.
{"series": "Ordered monolayers: R–NH₂ → RNH₂*; bare Mo(110); 4.77 molecules per nm²", "what_changes": "the tail", "about": "These values are gathered from the members' own records, and the series may have further members that aren't given here. A pair of members is compared in the methods that have both. The methods disagree on it if two put it in opposite orders, each by more than any stated margin, and it's otherwise too close to tell if one is within that margin. Signs are counted likewise. A percentage is null where the mean size is within the margin. Agreement between methods doesn't show that they're right.", "quantities": [{"quantity": "the energy of the equation, per molecule, in eV", "methods_and_checks": ["Plane-wave PAW DFT in VASP 6.6.1, at 0 K with no vibrations. rev-vdW-DF2 relaxed the structures, and r²SCAN+rVV10, optB88-vdW and BEEF-vdW are single points on those. These calculations missed our marks against measured monolayers, as their changes of work function are off by 69 to 87%, mostly too negative, and their energies are unchecked. A second, harder search of 55 random layers found a packing over 0.1 eV lower for 3 of them, by up to 0.3 eV (16%). It moved their changes of work function, which depend strongly on the packing, by about 0.14 eV (12%) on average, and by up to 1.6 eV."], "members": [{"member": "R = butyl", "rev-vdW-DF2": -1.3, "r²SCAN+rVV10": -1.35, "optB88-vdW": -1.42, "BEEF-vdW": -0.92}, {"member": "R = phenyl", "note": "Not every molecule has a bond to the face, going by distances. A ring has leant over, and binds the metal through its own carbons, so its values are unlike an upright layer's, which in BEEF-vdW is often the lower.", "rev-vdW-DF2": -1.78, "r²SCAN+rVV10": -1.93, "optB88-vdW": -1.75, "BEEF-vdW": -1.14}, {"member": "R = octyl", "rev-vdW-DF2": -1.61, "r²SCAN+rVV10": -1.66, "optB88-vdW": -1.87, "BEEF-vdW": -1.22}, {"member": "R = dodecyl", "rev-vdW-DF2": -1.94, "r²SCAN+rVV10": -2.01, "optB88-vdW": -2.35, "BEEF-vdW": -1.49}, {"member": "R = octadecyl", "rev-vdW-DF2": -2.5, "r²SCAN+rVV10": -2.55, "optB88-vdW": -3.11, "BEEF-vdW": -1.97}], "agreement": {"margin": 0.1, "all methods": {"on_each_member's_sign": {"agree": 5, "disagree": 0}, "on_each_pair's_order": {"agree": 8, "disagree": 1, "too_close_to_tell": 1}}, "r²SCAN+rVV10 against rev-vdW-DF2": {"on_each_member's_sign": {"agree": 5, "disagree": 0}, "on_each_pair's_order": {"agree": 9, "disagree": 0, "too_close_to_tell": 1}, "mean_difference": -0.074, "mean_absolute_difference_as_percent_of_the_mean_size": 4.1, "mean_absolute_difference_in_changes_between_members_as_percent_of_their_mean_size": 8.1}, "optB88-vdW against rev-vdW-DF2": {"on_each_member's_sign": {"agree": 5, "disagree": 0}, "on_each_pair's_order": {"agree": 9, "disagree": 1}, "mean_difference": -0.274, "mean_absolute_difference_as_percent_of_the_mean_size": 15.7, "mean_absolute_difference_in_changes_between_members_as_percent_of_their_mean_size": 57.5}, "BEEF-vdW against rev-vdW-DF2": {"on_each_member's_sign": {"agree": 5, "disagree": 0}, "on_each_pair's_order": {"agree": 9, "disagree": 0, "too_close_to_tell": 1}, "mean_difference": 0.478, "mean_absolute_difference_as_percent_of_the_mean_size": 26.2, "mean_absolute_difference_in_changes_between_members_as_percent_of_their_mean_size": 24.2}}}, {"quantity": "the change of work function, in eV", "methods_and_checks": ["Plane-wave PAW DFT in VASP 6.6.1, at 0 K with no vibrations. rev-vdW-DF2 relaxed the structures, and r²SCAN+rVV10, optB88-vdW and BEEF-vdW are single points on those. These calculations missed our marks against measured monolayers, as their changes of work function are off by 69 to 87%, mostly too negative, and their energies are unchecked. A second, harder search of 55 random layers found a packing over 0.1 eV lower for 3 of them, by up to 0.3 eV (16%). It moved their changes of work function, which depend strongly on the packing, by about 0.14 eV (12%) on average, and by up to 1.6 eV."], "members": [{"member": "R = butyl", "rev-vdW-DF2": -2.64, "r²SCAN+rVV10": -2.76, "optB88-vdW": -2.64, "BEEF-vdW": -2.57}, {"member": "R = phenyl", "note": "Not every molecule has a bond to the face, going by distances. A ring has leant over, and binds the metal through its own carbons, so its values are unlike an upright layer's, which in BEEF-vdW is often the lower.", "rev-vdW-DF2": -2.27, "r²SCAN+rVV10": -2.38, "optB88-vdW": -2.23, "BEEF-vdW": -2.12}, {"member": "R = octyl", "rev-vdW-DF2": -2.71, "r²SCAN+rVV10": -2.86, "optB88-vdW": -2.71, "BEEF-vdW": -2.65}, {"member": "R = dodecyl", "rev-vdW-DF2": -2.7, "r²SCAN+rVV10": -2.85, "optB88-vdW": -2.7, "BEEF-vdW": -2.64}, {"member": "R = octadecyl", "rev-vdW-DF2": -2.74, "r²SCAN+rVV10": -2.91, "optB88-vdW": -2.75, "BEEF-vdW": -2.7}], "agreement": {"margin": 0.3, "all methods": {"on_each_member's_sign": {"agree": 5, "disagree": 0}, "on_each_pair's_order": {"agree": 4, "disagree": 0, "too_close_to_tell": 6}}, "r²SCAN+rVV10 against rev-vdW-DF2": {"on_each_member's_sign": {"agree": 5, "disagree": 0}, "on_each_pair's_order": {"agree": 4, "disagree": 0, "too_close_to_tell": 6}, "mean_difference": -0.14, "mean_absolute_difference_as_percent_of_the_mean_size": 5.4, "mean_absolute_difference_in_changes_between_members_as_percent_of_their_mean_size": null}, "optB88-vdW against rev-vdW-DF2": {"on_each_member's_sign": {"agree": 5, "disagree": 0}, "on_each_pair's_order": {"agree": 4, "disagree": 0, "too_close_to_tell": 6}, "mean_difference": 0.006, "mean_absolute_difference_as_percent_of_the_mean_size": 0.4, "mean_absolute_difference_in_changes_between_members_as_percent_of_their_mean_size": null}, "BEEF-vdW against rev-vdW-DF2": {"on_each_member's_sign": {"agree": 5, "disagree": 0}, "on_each_pair's_order": {"agree": 4, "disagree": 0, "too_close_to_tell": 6}, "mean_difference": 0.076, "mean_absolute_difference_as_percent_of_the_mean_size": 2.9, "mean_absolute_difference_in_changes_between_members_as_percent_of_their_mean_size": null}}}]}